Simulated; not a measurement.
{"series": "Clusters of 6 atoms on Rh(111)", "what_changes": "the metal", "about": "These values are gathered from the members' own records, and the series may have further members that aren't given here. A pair of members is compared in the methods that have both. The methods disagree on it if two put it in opposite orders, each by more than any stated margin, and it's otherwise too close to tell if one is within that margin. Signs are counted likewise. A percentage is null where the mean size is within the margin. Agreement between methods doesn't show that they're right.", "quantities": [{"quantity": "heaped less flat, for the whole cluster (positive if flat is lower), in eV", "methods_and_checks": ["Slab DFT in our DFT code, on the lowest flat and heaped clusters that a search with learned potentials and DFT found. Each semilocal method relaxed those, and any hybrid's or VASP's values are single points. A positive binding is a gain. One that breaks or much stretches a bond of the slab counts as reacted, and is used only where no other was found, or where most clusters react. A cluster is heaped if an atom sits on top of others, or stands over 1.2 Å above one and clearly further from the slab, so an upright one counts. Any other is called flat, and can be tilted, puckered or even three-dimensional. Either may be a saddle. This method missed our own marks against measurements. In r²SCAN+rVV10, dimers' binding on metals had a median error of 47% (0.09 eV; always guessing the measured median gives 34%), too strong in 6 of 14, with the right sign in 10 of 11 changes over 0.1 eV. Lone atoms' binding, nearly all on metals, had a median error of 26% (0.53 eV; always guessing the measured median gives 15%), too strong in 21 of 26, with the right sign in 48 of 62 changes over 0.1 eV. Whether the flat cluster of six is the lower gave the observed wetting in 50 of 59 pairs, and wrongly said 'wets' in 9 and 'does not wet' in 0, while guessing that metals alone are wetted gets 50. No nitride, silica or passivated face was among these. The search can miss a form's lowest cluster, and the slab, its mesh or a sheet's cell can be too small. A search of twice the effort from another seed, on 25 random pairs whose surface mostly stays intact, ended over 0.1 eV lower for 8 of 129 structures and as much higher for 1 (by at most 1.2 eV, or 11% of that one's binding against free atoms). It found 6 forms that the first hadn't, and missed 3. With a denser mesh (and a metal one layer thicker) or a wider sheet, the binding per atom of 12 clusters of four against free atoms moved by at most 0.09 eV (2%). Heaped less flat moved by at most 0.11 eV (10% of its mean size), but for one case whose new search missed the lowest heap, by 2.0 eV."], "members": [{"member": "Ag", "note": "Its own record lists doubts.", "PBEsol": 0.7, "RPBE": 0.53}, {"member": "Al", "note": "Its own record lists doubts.", "PBEsol": 2.54, "r²SCAN+rVV10": 2.63, "RPBE": 2.17}, {"member": "Au", "note": "Its own record lists doubts.", "PBEsol": 0.61, "r²SCAN+rVV10": 0.63, "RPBE": 0.46}, {"member": "Co", "note": "Its own record lists doubts.", "PBEsol": 0.91, "r²SCAN+rVV10": 0.84, "RPBE": 0.72}, {"member": "Cu", "note": "Its own record lists doubts.", "PBEsol": 0.92, "r²SCAN+rVV10": 0.98, "RPBE": 0.7}, {"member": "Fe", "note": "Its own record lists doubts.", "PBEsol": 0.57, "r²SCAN+rVV10": 0.75, "RPBE": 0.51}, {"member": "In", "note": "Its own record lists doubts.", "PBEsol": 1.16, "r²SCAN+rVV10": 1.22, "RPBE": 0.82}, {"member": "Ir", "note": "Its own record lists doubts.", "PBEsol": 1.11, "r²SCAN+rVV10": 1.0, "RPBE": 0.95}, {"member": "Mg", "note": "Its own record lists doubts.", "PBEsol": 1.3, "r²SCAN+rVV10": 1.4, "RPBE": 1.08}, {"member": "Mn", "note": "Its own record lists doubts.", "PBEsol": 1.33, "r²SCAN+rVV10": 1.58, "RPBE": 1.19}, {"member": "Mo", "note": "Its own record lists doubts.", "PBEsol": 0.81, "r²SCAN+rVV10": 0.8, "RPBE": 0.61}, {"member": "Nb", "note": "Its own record lists doubts.", "PBEsol": 1.03, "r²SCAN+rVV10": 1.19, "RPBE": 0.88}, {"member": "Ni", "note": "Its own record lists doubts.", "PBEsol": 1.13, "r²SCAN+rVV10": 0.95, "RPBE": 0.87}, {"member": "Pd", "note": "Its own record lists doubts.", "PBEsol": 1.16, "r²SCAN+rVV10": 1.14, "RPBE": 0.97}, {"member": "Pt", "note": "Its own record lists doubts.", "PBEsol": 1.24, "r²SCAN+rVV10": 1.25, "RPBE": 1.11}, {"member": "Re", "note": "Its own record lists doubts.", "PBEsol": 0.72, "r²SCAN+rVV10": 0.57, "RPBE": 0.51}, {"member": "Rh", "note": "Its own record lists doubts.", "PBEsol": 1.16, "r²SCAN+rVV10": 1.04, "RPBE": 0.96}, {"member": "Ru", "note": "Its own record lists doubts.", "PBEsol": 0.98, "r²SCAN+rVV10": 0.66, "RPBE": 0.75}, {"member": "Sb", "note": "Its own record lists doubts.", "PBEsol": 5.08, "r²SCAN+rVV10": 5.33, "RPBE": 4.35}, {"member": "Sn", "note": "Its own record lists doubts.", "PBEsol": 1.79, "r²SCAN+rVV10": 1.91, "RPBE": 1.58}, {"member": "Ta", "note": "Its own record lists doubts.", "PBEsol": 0.43, "r²SCAN+rVV10": 0.49, "RPBE": 0.42}, {"member": "W", "note": "Its own record lists doubts.", "PBEsol": 0.67, "r²SCAN+rVV10": 0.59, "RPBE": 0.35}, {"member": "Zn", "note": "Its own record lists doubts.", "PBEsol": 0.97, "r²SCAN+rVV10": 1.0, "RPBE": 0.73}], "agreement": {"margin": 0.05, "RPBE against PBEsol": {"on_each_member's_sign": {"agree": 23, "disagree": 0}, "on_each_pair's_order": {"agree": 221, "disagree": 4, "too_close_to_tell": 28}, "mean_difference": -0.222, "mean_absolute_difference_as_percent_of_the_mean_size": 18.0, "mean_absolute_difference_in_changes_between_members_as_percent_of_their_mean_size": 16.7}, "r²SCAN+rVV10 against PBEsol": {"on_each_member's_sign": {"agree": 22, "disagree": 0}, "on_each_pair's_order": {"agree": 192, "disagree": 10, "too_close_to_tell": 29}, "mean_difference": 0.015, "mean_absolute_difference_as_percent_of_the_mean_size": 8.9, "mean_absolute_difference_in_changes_between_members_as_percent_of_their_mean_size": 20.5}}}, {"quantity": "binding per atom, against lone adatoms, in eV", "methods_and_checks": ["Slab DFT in our DFT code, on the lowest flat and heaped clusters that a search with learned potentials and DFT found. Each semilocal method relaxed those, and any hybrid's or VASP's values are single points. A positive binding is a gain. One that breaks or much stretches a bond of the slab counts as reacted, and is used only where no other was found, or where most clusters react. A cluster is heaped if an atom sits on top of others, or stands over 1.2 Å above one and clearly further from the slab, so an upright one counts. Any other is called flat, and can be tilted, puckered or even three-dimensional. Either may be a saddle. This method missed our own marks against measurements. In r²SCAN+rVV10, dimers' binding on metals had a median error of 47% (0.09 eV; always guessing the measured median gives 34%), too strong in 6 of 14, with the right sign in 10 of 11 changes over 0.1 eV. Lone atoms' binding, nearly all on metals, had a median error of 26% (0.53 eV; always guessing the measured median gives 15%), too strong in 21 of 26, with the right sign in 48 of 62 changes over 0.1 eV. Whether the flat cluster of six is the lower gave the observed wetting in 50 of 59 pairs, and wrongly said 'wets' in 9 and 'does not wet' in 0, while guessing that metals alone are wetted gets 50. No nitride, silica or passivated face was among these. The search can miss a form's lowest cluster, and the slab, its mesh or a sheet's cell can be too small. A search of twice the effort from another seed, on 25 random pairs whose surface mostly stays intact, ended over 0.1 eV lower for 8 of 129 structures and as much higher for 1 (by at most 1.2 eV, or 11% of that one's binding against free atoms). It found 6 forms that the first hadn't, and missed 3. With a denser mesh (and a metal one layer thicker) or a wider sheet, the binding per atom of 12 clusters of four against free atoms moved by at most 0.09 eV (2%). Heaped less flat moved by at most 0.11 eV (10% of its mean size), but for one case whose new search missed the lowest heap, by 2.0 eV."], "members": [{"member": "Ag", "note": "Its own record lists doubts.", "PBEsol": 0.27, "r²SCAN+rVV10": 0.28, "RPBE": 0.14}, {"member": "Al", "note": "Its own record lists doubts.", "PBEsol": 0.22, "r²SCAN+rVV10": 0.22, "RPBE": 0.22}, {"member": "Au", "note": "Its own record lists doubts.", "PBEsol": 0.33, "r²SCAN+rVV10": 0.31, "RPBE": 0.13}, {"member": "Co", "note": "Its own record lists doubts.", "PBEsol": 0.67, "r²SCAN+rVV10": 0.52, "RPBE": 0.57}, {"member": "Cu", "note": "Its own record lists doubts.", "PBEsol": 0.41, "r²SCAN+rVV10": 0.43, "RPBE": 0.32}, {"member": "Fe", "note": "Its own record lists doubts.", "PBEsol": 0.33, "r²SCAN+rVV10": 0.28, "RPBE": 0.27}, {"member": "In", "note": "Its own record lists doubts.", "PBEsol": 0.1, "r²SCAN+rVV10": 0.11, "RPBE": 0.01}, {"member": "Ir", "note": "Its own record lists doubts.", "PBEsol": 1.32, "r²SCAN+rVV10": 1.21, "RPBE": 1.08}, {"member": "Mg", "note": "Its own record lists doubts.", "PBEsol": -0.08, "r²SCAN+rVV10": -0.05, "RPBE": 0.0}, {"member": "Mn", "note": "Its own record lists doubts.", "PBEsol": 0.27, "r²SCAN+rVV10": 0.16, "RPBE": 0.21}, {"member": "Mo", "note": "Its own record lists doubts.", "PBEsol": 0.48, "r²SCAN+rVV10": 0.45, "RPBE": 0.39}, {"member": "Nb", "note": "Its own record lists doubts.", "PBEsol": -0.23, "r²SCAN+rVV10": -0.25, "RPBE": -0.25}, {"member": "Ni", "note": "Its own record lists doubts.", "PBEsol": 0.58, "r²SCAN+rVV10": 0.53, "RPBE": 0.48}, {"member": "Pd", "note": "Its own record lists doubts.", "PBEsol": 0.47, "r²SCAN+rVV10": 0.45, "RPBE": 0.31}, {"member": "Pt", "note": "Its own record lists doubts.", "PBEsol": 0.73, "r²SCAN+rVV10": 0.68, "RPBE": 0.5}, {"member": "Re", "note": "Its own record lists doubts.", "PBEsol": 1.24, "r²SCAN+rVV10": 1.27, "RPBE": 1.1}, {"member": "Rh", "note": "Its own record lists doubts.", "PBEsol": 0.89, "r²SCAN+rVV10": 0.83, "RPBE": 0.7}, {"member": "Ru", "note": "Its own record lists doubts.", "PBEsol": 1.14, "r²SCAN+rVV10": 0.84, "RPBE": 0.89}, {"member": "Sb", "note": "Its own record lists doubts.", "PBEsol": -0.12, "r²SCAN+rVV10": -0.13, "RPBE": -0.15}, {"member": "Sn", "note": "Its own record lists doubts.", "PBEsol": 0.07, "r²SCAN+rVV10": 0.08, "RPBE": 0.02}, {"member": "Ta", "note": "Its own record lists doubts.", "PBEsol": -0.18, "r²SCAN+rVV10": -0.18, "RPBE": -0.2}, {"member": "W", "note": "Its own record lists doubts.", "PBEsol": 0.48, "r²SCAN+rVV10": 0.48, "RPBE": 0.39}, {"member": "Zn", "note": "Its own record lists doubts.", "PBEsol": 0.18, "r²SCAN+rVV10": 0.2, "RPBE": 0.1}], "agreement": {"margin": 0.04, "r²SCAN+rVV10 against PBEsol": {"on_each_member's_sign": {"agree": 23, "disagree": 0}, "on_each_pair's_order": {"agree": 235, "disagree": 2, "too_close_to_tell": 16}, "mean_difference": -0.037, "mean_absolute_difference_as_percent_of_the_mean_size": 10.3, "mean_absolute_difference_in_changes_between_members_as_percent_of_their_mean_size": 14.6}, "RPBE against PBEsol": {"on_each_member's_sign": {"agree": 20, "disagree": 0, "too_close_to_tell": 3}, "on_each_pair's_order": {"agree": 231, "disagree": 4, "too_close_to_tell": 18}, "mean_difference": -0.102, "mean_absolute_difference_as_percent_of_the_mean_size": 23.2, "mean_absolute_difference_in_changes_between_members_as_percent_of_their_mean_size": 19.0}}}, {"quantity": "energy per atom over the bulk metal, in eV", "methods_and_checks": ["Slab DFT in our DFT code, on the lowest flat and heaped clusters that a search with learned potentials and DFT found. Each semilocal method relaxed those, and any hybrid's or VASP's values are single points. A positive binding is a gain. One that breaks or much stretches a bond of the slab counts as reacted, and is used only where no other was found, or where most clusters react. A cluster is heaped if an atom sits on top of others, or stands over 1.2 Å above one and clearly further from the slab, so an upright one counts. Any other is called flat, and can be tilted, puckered or even three-dimensional. Either may be a saddle. This method missed our own marks against measurements. In r²SCAN+rVV10, dimers' binding on metals had a median error of 47% (0.09 eV; always guessing the measured median gives 34%), too strong in 6 of 14, with the right sign in 10 of 11 changes over 0.1 eV. Lone atoms' binding, nearly all on metals, had a median error of 26% (0.53 eV; always guessing the measured median gives 15%), too strong in 21 of 26, with the right sign in 48 of 62 changes over 0.1 eV. Whether the flat cluster of six is the lower gave the observed wetting in 50 of 59 pairs, and wrongly said 'wets' in 9 and 'does not wet' in 0, while guessing that metals alone are wetted gets 50. No nitride, silica or passivated face was among these. The search can miss a form's lowest cluster, and the slab, its mesh or a sheet's cell can be too small. A search of twice the effort from another seed, on 25 random pairs whose surface mostly stays intact, ended over 0.1 eV lower for 8 of 129 structures and as much higher for 1 (by at most 1.2 eV, or 11% of that one's binding against free atoms). It found 6 forms that the first hadn't, and missed 3. With a denser mesh (and a metal one layer thicker) or a wider sheet, the binding per atom of 12 clusters of four against free atoms moved by at most 0.09 eV (2%). Heaped less flat moved by at most 0.11 eV (10% of its mean size), but for one case whose new search missed the lowest heap, by 2.0 eV."], "members": [{"member": "Ag", "note": "Its own record lists doubts.", "PBEsol": 0.02, "r²SCAN+rVV10": 0.03, "RPBE": -0.09}, {"member": "Al", "note": "Its own record lists doubts.", "PBEsol": -1.17, "r²SCAN+rVV10": -1.23, "RPBE": -1.02}, {"member": "Au", "note": "Its own record lists doubts.", "PBEsol": 0.03, "r²SCAN+rVV10": 0.04, "RPBE": -0.12}, {"member": "Co", "note": "Its own record lists doubts.", "PBEsol": 0.74, "r²SCAN+rVV10": 0.55, "RPBE": 0.59}, {"member": "Cu", "note": "Its own record lists doubts.", "PBEsol": 0.23, "r²SCAN+rVV10": 0.26, "RPBE": 0.14}, {"member": "Fe", "note": "Its own record lists doubts.", "PBEsol": 0.63, "r²SCAN+rVV10": 0.33, "RPBE": 0.43}, {"member": "Ir", "note": "Its own record lists doubts.", "PBEsol": 1.2, "r²SCAN+rVV10": 1.21, "RPBE": 1.01}, {"member": "Mg", "note": "Its own record lists doubts.", "PBEsol": -0.94, "r²SCAN+rVV10": -0.96, "RPBE": -0.74}, {"member": "Mo", "note": "Its own record lists doubts.", "PBEsol": 0.98, "r²SCAN+rVV10": 1.01, "RPBE": 0.93}, {"member": "Nb", "note": "Its own record lists doubts.", "PBEsol": 0.26, "r²SCAN+rVV10": 0.18, "RPBE": 0.26}, {"member": "Ni", "note": "Its own record lists doubts.", "PBEsol": 0.58, "r²SCAN+rVV10": 0.54, "RPBE": 0.46}, {"member": "Pd", "note": "Its own record lists doubts.", "PBEsol": 0.25, "r²SCAN+rVV10": 0.28, "RPBE": 0.1}, {"member": "Pt", "note": "Its own record lists doubts.", "PBEsol": 0.46, "r²SCAN+rVV10": 0.47, "RPBE": 0.28}, {"member": "Re", "note": "Its own record lists doubts.", "PBEsol": 1.45, "r²SCAN+rVV10": 1.49, "RPBE": 1.35}, {"member": "Rh", "note": "Its own record lists doubts.", "PBEsol": 0.83, "r²SCAN+rVV10": 0.79, "RPBE": 0.65}, {"member": "Ru", "note": "Its own record lists doubts.", "PBEsol": 1.27, "r²SCAN+rVV10": 1.24, "RPBE": 1.1}, {"member": "Ta", "note": "Its own record lists doubts.", "PBEsol": 0.41, "r²SCAN+rVV10": 0.4, "RPBE": 0.41}, {"member": "W", "note": "Its own record lists doubts.", "PBEsol": 1.39, "r²SCAN+rVV10": 1.5, "RPBE": 1.36}, {"member": "Zn", "note": "Its own record lists doubts.", "PBEsol": -0.61, "r²SCAN+rVV10": -0.62, "RPBE": -0.6}], "agreement": {"margin": 0.04, "r²SCAN+rVV10 against PBEsol": {"on_each_member's_sign": {"agree": 17, "disagree": 0, "too_close_to_tell": 2}, "on_each_pair's_order": {"agree": 161, "disagree": 3, "too_close_to_tell": 7}, "mean_difference": -0.0263, "mean_absolute_difference_as_percent_of_the_mean_size": 7.9, "mean_absolute_difference_in_changes_between_members_as_percent_of_their_mean_size": 10.5}, "RPBE against PBEsol": {"on_each_member's_sign": {"agree": 17, "disagree": 0, "too_close_to_tell": 2}, "on_each_pair's_order": {"agree": 162, "disagree": 1, "too_close_to_tell": 8}, "mean_difference": -0.0795, "mean_absolute_difference_as_percent_of_the_mean_size": 16.6, "mean_absolute_difference_in_changes_between_members_as_percent_of_their_mean_size": 14.6}}}]}